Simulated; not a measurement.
{"reaction": "Pt(CH3)2(CO)2 + SiH2Cl2 → Pt(SiH2Cl)(CH3)2Cl(CO)2", "what": "Oxidative addition in the gas: the metal inserts into the Si–Cl bond of SiH2Cl2.", "about": "One reaction of two uncharged molecules in the gas. The first is a precursor for atomic layer or chemical vapour deposition, a fragment of one or the product of its earlier exchanges, and the other a co-reactant, etchant, by-product or radical that it may meet. Such reactions run where doses overlap, and are only analogues of those on a surface. The reaction was listed by rule, so the same pair may react faster in another way, and its molecules may never have been made. Each is taken as a monomer, though some, such as BH3 and many of Al's, dimerise. Formulas show which atoms are joined, and no multiple bonds.", "method": {"program": "PySCF 2.15.1, in Gaussian basis sets with density fitting. Elements beyond Kr have scalar-relativistic core potentials, and lighter ones no relativity.", "search": "The learned potential OrbMol-v2 searched each molecule's shapes, conformers and spins. It sought the path from random guesses with the bonds half made, and by drawing the free molecules together, and followed each saddle down on both sides. Isomers of one complex are taken to interconvert freely.", "structures": "The lowest few forms of each molecule and the lowest path's saddles were relaxed in ωB97X-D3(BJ), in def2-TZVP with def2-SVP on C and H. So were that path's intermediates, and the reactants' complex and the deepest one where the potential binds them by over 34 kJ/mol, in one whole spin. That functional also gave the harmonic vibrations (by finite differences), the dipoles, the Mayer bond orders and the Hirshfeld charges, whose free atoms are spherical, spin-restricted Hartree–Fock ones.", "energies": "Single points on those structures in def2-TZVPD, with no counterpoise correction. ωB97M-V is the main method, and each molecule has the spin that is lowest in it. Open shells are unrestricted, and so is a singlet saddle, pair's complex or molecule with a partly filled d shell, where ωB97X-D3(BJ) finds that lower. Those states were tested for stability only in that functional, from which the others start. The d⁰ molecules of Cr, Ru and Os were tested too, unless a doubt says otherwise, but are taken as open shells only where all four functionals prefer that by 8 kJ/mol or more, since exact exchange favours it. Other singlet molecules are restricted and untested. r²SCAN has no exact exchange, and usually puts barriers too low. Spin–orbit coupling is left out, but for the levels of free O, OH and halogen atoms, which are from separate first-order PBE0 runs in our DFT code.", "thermal_terms": "Ideal gases at 1 bar, of rigid rotors with unscaled harmonic vibrations, each in one conformer. The entropy of modes under about 100 cm⁻¹ is damped by Grimme's formula. All the methods share these terms.", "rates": "Transition-state theory from the free reactants over each saddle, with Eckart's tunnelling. That is in series with their meeting, as hard spheres 5 Å across, and with the products' parting, by detailed balance with such a meeting (or for a single product, with its falling apart at kT/h). They're forward rates, in the limit of high pressure, with any complex in a steady state. An error of 10 kJ/mol changes one eightfold at 300 °C. The shared entropies' error can be tenfold too, and isn't in the spread."}, "known_errors": ["Against measurements on small molecules, ωB97M-V missed three of our five marks. Its reaction enthalpies are off by 7 kJ/mol on average (8%) in 27 cases with no transition metal, which passed, and by 20 (24%) in 14 with one, which missed. Its 16 rates of abstraction are off threefold on average, which passed. Its 12 other rates are off twentyfold, and their changes between like cases by 106%, which missed. The worst are its only two of transition metals: Ti(NMe2)4 with NH3 is ten million times too slow, for no known reason, and Fe(CO)4 with H2, which changes spin, 20,000 times too fast. Its 20 activation energies are off by 7 kJ/mol (42%), which missed. In that order CCSD(T), which lacks that Ti case, is off by 6%, 16%, elevenfold, eightfold and 21%. Four more cases have no calculated rate. Nearly all the rates are of silanes and germanes, and none is of Mo, W, Ru, Rh or Ir, nor of an exchange between centres, a silylation, an addition to an oxo or a transfer of O.", "In 47 random cases with a rate, most of them small, a separate search from other random starts gave one over ten times higher in 1 (2%), by 300,000 times, and over ten times lower in 2.", "DFT refines only the potential's lowest saddle for a stage, unless that fails. "], "molecules": {"Pt(CH3)2(CO)2": {"spin": "singlet", "charges_e": ["Pt +0.27"], "dipole_D": 1.46, "symmetry_number": 2}, "SiH2Cl2": {"spin": "singlet", "reacting_bonds": ["Si–Cl 2.04 Å, order 1.18"], "charges_e": ["Si +0.35"], "dipole_D": 1.23, "symmetry_number": 2}, "Pt(SiH2Cl)(CH3)2Cl(CO)2": {"spin": "singlet", "reacting_bonds": ["Pt–Si 2.31 Å, order 0.84", "Pt–Cl 2.46 Å, order 0.67"], "charges_e": ["Pt +0.39"], "dipole_D": 3.05, "symmetry_number": 1}}, "the_parted_bond_in_the_product": "Si–Cl 4.76 Å, order 0.14", "reaction_enthalpy_at_298_K_kJ_mol": {"ωB97M-V": 47.8, "PW6B95-D3(BJ)": 57.6, "PBE0-D3(BJ)": 50.8, "r²SCAN-D4": 52.0, "range": "9.8 kJ/mol, 19% of their mean size", "signs": "agree"}, "of_which_zero_point_kJ_mol": 6.7, "reaction_entropy_at_298_K_J_mol_K": -175.0, "ωB97M-V_reaction_free_energy_at_1_bar_kJ_mol": {"100 °C": 113.8, "200 °C": 132.0, "300 °C": 150.0, "400 °C": 168.0}, "paths": [{"whole_spin": "singlet", "tries": 128, "path": "The lowest found. A lower one may exist.", "stages": [{"saddle_between": "the reactants' complex and the product, by descents in DFT", "imaginary_mode_cm-1": "102i", "enthalpy_over_the_free_reactants_at_298_K_kJ_mol": {"ωB97M-V": 159.6, "PW6B95-D3(BJ)": 155.9, "PBE0-D3(BJ)": 148.9, "r²SCAN-D4": 145.2, "range": "14.4 kJ/mol, 9% of their mean size", "signs": "agree"}, "of_which_zero_point_kJ_mol": 4.3, "entropy_at_298_K_J_mol_K": -189.1, "parting": ["Si–Cl 2.32 Å, order 0.76"], "forming": ["Pt–Si 2.49 Å, order 0.52", "Pt–Cl 2.55 Å, order 0.32"], "charge_on_the_first_reactants_atoms_e": 0.3, "structure_Å": "Pt 0.00 0.00 0.00; C -0.89 -0.53 -1.89; H -1.99 -0.54 -1.88; H -0.56 0.20 -2.63; H -0.54 -1.53 -2.18; C 1.77 -0.50 -1.02; H 1.69 -0.07 -2.03; H 1.90 -1.59 -1.10; H 2.63 -0.06 -0.50; C 0.82 -0.99 1.40; O 1.30 -1.72 2.12; C -1.87 0.24 0.64; O -2.96 0.30 0.95; Cl 0.15 1.18 3.38; Si 0.47 1.99 1.43; H 1.90 2.32 1.50; H -0.56 3.03 1.55; Cl 0.39 2.37 -0.85"}]}], "rates": {"°C": [100, 200, 300, 400], "log10_rate_constant_cm3_per_molecule_and_s": {"ωB97M-V": [-38.7, -33.7, -30.5, -28.2], "PW6B95-D3(BJ)": [-38.1, -33.3, -30.2, -27.9], "PBE0-D3(BJ)": [-37.2, -32.6, -29.5, -27.4], "r²SCAN-D4": [-36.6, -32.1, -29.2, -27.1], "range": [2.1, 1.6, 1.3, 1.1]}, "ωB97M-V_log10_chance_per_collision": [-29.1, -24.2, -21.0, -18.7], "ωB97M-V_limited_at_300_°C_by": "a saddle", "ωB97M-V_tunnelling_factor_at_the_highest_saddle": [1.0, 1.0, 1.0, 1.0]}, "doubts": ["A single product has to lose its energy in collisions, so at a reactor's low pressure the rate can be far lower, or the product may fall apart in another way.", "Some of these results are doubtful; see the notes after them."], "notes_on_the_results": {"doubts": ["On the potential the singlet saddle's descent towards the products stops in a strained form, about 69 kJ/mol over them. The way between the two wasn't sought, so the barrier may be higher.", "The product's values are for its lowest isomer, whose new ligands are 173° apart. The path may end in a higher isomer that has them side by side, and no way between the two was sought."]}, "run_times": ["search over shapes, conformers and spins, with the learned potential OrbMol-v2, 3 runs (5 to 18 atoms): 13 to 93 s each on 4 vCPUs (AMD EPYC, Intel Xeon).", "ωB97X-D3(BJ) relaxations and vibrations, and single points in four functionals, in PySCF (13 atoms): 477 s on 8 vCPUs (AMD EPYC).", "ωB97X-D3(BJ) relaxations and vibrations, and single points in four functionals, in PySCF (5 atoms): 66 s on 4 vCPUs (AMD EPYC).", "ωB97X-D3(BJ) relaxations and vibrations, and single points in four functionals, in PySCF (18 atoms): 2,208 s on 16 vCPUs (AMD EPYC).", "search for a reaction's path, with the learned potential OrbMol-v2, 2 runs (18 atoms): 514 to 648 s each on 16 vCPUs (AMD EPYC).", "ωB97X-D3(BJ) saddle search and vibrations, and single points in four functionals, in PySCF (18 atoms): 3,708 s on 16 vCPUs (AMD EPYC)."]}